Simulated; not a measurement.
{"film": "amorphous In–Ga–Zn oxide (In:Ga:Zn = 3:2:1)", "defect": "one H in an oxygen vacancy", "series": "Single H atoms in oxygen vacancies in amorphous In–Ga–Zn oxide (In:Ga:Zn = 3:2:1), from site to site", "method": "Plane-wave PAW DFT in our DFT code, at the one k-point (¼, ¼, ¼) and at the film's own fixed lattice. r²SCAN found the structures, with the middle of a smooth cutoff at 330 eV in the searches and then at 540 eV. HSE06, DD-PBE0 and HISS are single points at those structures, at 510 eV. DD-PBE0 has 1/ε∞ = 0.267 of exact exchange, by the film's calculated ε∞, and HISS is a double range-separated hybrid. An even number of electrons was relaxed without spin, and then tested for a lower magnetic state in r²SCAN, but in the hybrids only at saddles with a narrow gap. \"HSE06, relaxed\" is no single point, but has each structure converged again in HSE06. At each charge DFT relaxed starting structures about the site, and for a full shell that stayed there a learned potential proposed more. The lowest form at the site was taken, which needn't be the lowest in the cell. Where hops were searched, it then settled, step by step, into any lower minimum that it reaches with its electrons kept, either over less than 0.2 eV or, if that minimum is no hop away, by a way no higher than its lowest hop. Values are for the settled form unless they say otherwise. Only forms with the H on metal were searched, and a hydroxyl beside trapped electrons may lie lower. Further electrons count as the defect's if a metal within 4.2 Å of the H has a good share of them, so their trap may be a new bond beside it. Some starts at −1 moved metals or an O by 1 to 3 Å to make room for one, and how fast such a form arises is unknown. The learned potential followed up only the first round of those starts, and only where that gave a new or lower form. A hop moves an O or H by over 1.5 Å to another site, or changes what an H is bonded to. It keeps any trapped electrons at every minimum and saddle on its way, and in r²SCAN has a barrier back of at least 0.15 eV. Its barrier is r²SCAN's highest saddle over the start, with no zero-point energy or correction for images. Where it has several, those within 0.1 eV of that one were tested too, and some lower ones, as where its prefactor is large. Its rate adds the waiting time over any of them that lengthens the wait by a quarter or more in some method. An untested one may still be the slowest. A rate is along that one way, and counts no time in any minimum but the start. A hop's end may fall further. A single hop may be undone, so these aren't the activation energies of diffusion. Climbing-image nudged elastic bands (NEBs) ran towards the likeliest neighbouring minima. A saddle was sought at each hump, and any that converged was relaxed down both sides, until saddles, or NEBs with no hump, joined the two ends, or a few rounds had run. The lowest hops found are given, with each sort of end in turn. Rates are from harmonic transition-state theory with quantum modes and no thermal expansion, times Skodje and Truhlar's tunnelling factor for a parabolic barrier. A prefactor is one saddle's rate divided by exp(−barrier/kT), so it includes the zero-point energy, which the barrier leaves out. Every method's rate has r²SCAN's prefactor, in which any other mode within 15 cm⁻¹ of zero counts as 15. The modes are the whole cell's, at the lower cutoff. Structures and charges are r²SCAN's. In, Ga and Zn count as bonded to O within 2.65, 2.35 and 2.5 Å, and to H within 2.45, 2.2 and 2.25. A bond to O is broken or made if it passes that by 0.15 Å on both sides. Coordinates are in Å from the O, the vacant site, the H or the middle of two H.", "film's_making": "The film is modelled by 8 cubic, periodic and stoichiometric cells of 174 atoms, with no surface and no hydrogen of their own. A learned potential cooled each from a melt, at 10 K/ps from 1,900 to 700 K, at no pressure. r²SCAN relaxed the cells to zero pressure, though a cube keeps a shear stress of about 1 GPa, and aged them: it put a vacancy (neutral, and +2) or a proton at each O, or a hydride beside each metal atom, relaxed, undid that and relaxed again, and kept any form that was over 0.04 eV lower with no O–O or metal–metal bond. A wider search can still find lower ones. A sputtered or ALD film isn't made so, and its structure may differ.", "known_errors": "At 34 sites r²SCAN's search was repeated with twice the effort and another seed. Of their 50 lowest barriers, 37 stayed within 0.05 eV. The rest moved by a median of 24%, and three several-fold, mostly as the defect began in another form. At the full cutoff and with opposite finite differences, 12 hops' r²SCAN prefactors moved by 0.08 of a decade (root mean square; 20%), but the harmonic approximation itself wasn't tested. Converged again in cells eight times as large, in r²SCAN at the lower cutoff, 61 barriers moved by 0.10 eV (root mean square; 12% of their mean), and most where the defect rearranges the film widely. Nine more had saddles whose filled level lay over r²SCAN's conduction edge or within 0.3 eV of it, and at least four of those ionised. Even with their electrons kept at the defect, the nine fell by 25% on average (17% in HSE06 at those structures), and two by over 75%. At the same structures, 31 r²SCAN barriers differed in VASP by 0.05 eV (root mean square; 6%). Against the RPA at the same structures, 36 barriers of defects with H were on average 12% lower in r²SCAN, and 7 to 8% in HSE06 and DD-PBE0, while HISS's scattered by 12%. For 24 of bare vacancies, the root mean square difference was 5% in HSE06 and DD-PBE0, 10% in r²SCAN and 14% in HISS.", "lab_check": "We found no measured barrier or rate that is known to be this defect's, so these values are unchecked. Models of films' anneals and transistors' drift that were built on like calculations have missed their tests against measurements.", "cell": {"atoms": "In36 Ga24 Zn12 O102", "side_Å": 13.08, "film's_density_g/cm³": 6.15}, "site": "cell 2, site 82 (In2Zn), an O that was chosen at random, apart from its cell's others", "charges": [{"charge": "+1", "start": {"vacant_O_site_in_the_perfect_film": {"its_metals_(and_how_many_O_each_has)": "Zn at 2.01 Å (5 O), In at 2.04 Å (5 O), In at 2.10 Å (5 O)", "Bader_charge_e": -1.25, "electron's_potential_energy_over_the_mean_at_O_eV": 0.44}, "hydrogen_is": "H on metal", "hydrogen": [{"nearest_O_Å": 2.433, "its_metals": "In at 1.77 Å (4 O), Zn at 1.93 Å (4 O)", "Bader_charge_e": -0.37}]}, "search": "48 relaxations at neighbouring places, 39 NEBs and 45 saddles", "hops": [{"hop": "from H on metal to a hydroxyl", "saddles_on_the_way": 1, "H_moves_Å": [1.7], "film's_change": {"furthest_move": "Ga by 0.30 Å"}, "saddle": {"its_unstable_mode_moves_most": "H", "hydrogen": [{"nearest_O_Å": 1.462, "its_metals": "In at 1.91 Å (4 O), Zn at 2.22 Å (4 O)", "Bader_charge_e": 0.03}], "atoms_within_3.5_Å_of_the_moving_H_xyz": "H 0.00 0.00 0.00; O -0.41 1.19 0.74; In 0.51 -1.44 -1.14; Zn 1.52 1.53 0.52; Ga -0.89 0.50 2.43; O -1.65 -0.81 -1.98; O 0.29 -0.84 2.82; O 1.67 2.51 -1.19; In -2.01 2.54 -0.07; O -1.29 2.04 -2.21; O 0.81 -3.22 0.09; O -2.48 -0.35 2.18; In 0.18 -2.72 1.96; O 3.42 0.46 -0.11; O 2.43 -1.30 -2.16", "imaginary_wavenumber_cm⁻¹": 924}, "end": {"hydrogen_is": "a hydroxyl", "hydrogen": [{"nearest_O_Å": 0.979, "next_O_Å": 2.64, "between_those_O_Å": 3.55, "nearest_O's_metals": "Ga at 1.96 Å (4 O), Zn at 2.11 Å (4 O), In at 2.39 Å (6 O)", "Bader_charge_e": 0.56}], "trapped_electrons": {"of_the_highest_filled_level": "In with 4 O has 30% (and gains 0.90 e)"}}, "end_over_the_start_eV": {"r²SCAN": -0.27, "HSE06": -0.35, "DD-PBE0": -0.33, "HISS": -0.18, "HSE06, relaxed": -0.35}, "barrier_eV": {"r²SCAN": 0.49, "HSE06": 0.53, "DD-PBE0": 0.55, "HISS": 0.7, "HSE06, relaxed": 0.54}, "barrier's_range_across_methods": {"eV": 0.21, "percent_of_their_mean": 38}, "zero-point_change_eV": -0.07, "rates": {"100 °C": {"prefactor_THz": 52.0, "log10_of_the_rate_per_second": {"r²SCAN": 7.1, "HSE06": 6.6, "DD-PBE0": 6.3, "HISS": 4.2, "HSE06, relaxed": 6.4}, "range_in_decades": 2.9, "H's_rate_over_D's": 2.5}, "250 °C": {"prefactor_THz": 25.0, "log10_of_the_rate_per_second": {"r²SCAN": 8.7, "HSE06": 8.3, "DD-PBE0": 8.1, "HISS": 6.6, "HSE06, relaxed": 8.2}, "range_in_decades": 2.1, "H's_rate_over_D's": 1.8}, "400 °C": {"prefactor_THz": 18.0, "log10_of_the_rate_per_second": {"r²SCAN": 9.6, "HSE06": 9.3, "DD-PBE0": 9.1, "HISS": 8.0, "HSE06, relaxed": 9.2}, "range_in_decades": 1.6, "H's_rate_over_D's": 1.6}}}, {"hop": "from H on metal to a hydroxyl", "saddles_on_the_way": 3, "H_moves_Å": [2.74], "film's_change": {"furthest_move": "In by 1.68 Å", "move_over_0.5_Å": "2 In, 1 Zn and 2 O", "bonds_broken": "6 In–O and 1 Ga–O", "bonds_made": "4 In–O and 1 Zn–O"}, "saddle": {"its_unstable_mode_moves_most": "H", "hydrogen": [{"nearest_O_Å": 1.598, "its_metals": "In at 1.81 Å (3 O)", "Bader_charge_e": 0.0}], "atoms_within_3.5_Å_of_the_moving_H_xyz": "H 0.00 0.00 0.00; O 0.20 -1.52 0.45; In -0.75 1.60 -0.40; In -0.38 -0.96 2.28; O 1.93 0.53 -1.96; O -2.34 0.92 -1.74; O -1.02 -1.42 -2.65; In 1.95 -2.59 0.39; O -0.34 0.90 3.17; Ga 3.22 0.58 -0.64; Ga -2.63 -0.89 -2.04; O -1.12 3.05 1.23", "imaginary_wavenumber_cm⁻¹": 487}, "end": {"hydrogen_is": "a hydroxyl", "hydrogen": [{"nearest_O_Å": 0.975, "next_O_Å": 2.41, "between_those_O_Å": 3.1, "nearest_O's_metals": "In at 2.10 Å (6 O), In at 2.13 Å (4 O)", "Bader_charge_e": 0.59}], "trapped_electrons": {"of_the_highest_filled_level": "In with 3 O has 32% (and gains 0.91 e), In with 4 O has 7% (and gains 0.18 e)", "closest_of_those_metals": "In–In at 3.05 Å, against 3.18 in the perfect film"}}, "end_over_the_start_eV": {"r²SCAN": -0.2, "HSE06": -0.38, "DD-PBE0": -0.39, "HISS": -0.45, "HSE06, relaxed": -0.39}, "barrier_eV": {"r²SCAN": 0.89, "HSE06": 0.82, "DD-PBE0": 0.81, "HISS": 0.78, "HSE06, relaxed": 0.83}, "barrier's_range_across_methods": {"eV": 0.11, "percent_of_their_mean": 14}, "zero-point_change_eV": 0.01, "rates": {"100 °C": {"prefactor_THz": 1.5, "log10_of_the_rate_per_second": {"r²SCAN": 0.1, "HSE06": 1.1, "DD-PBE0": 1.2, "HISS": 1.7, "HSE06, relaxed": 1.0}, "range_in_decades": 1.5, "H's_rate_over_D's": 1.7}, "250 °C": {"prefactor_THz": 1.3, "log10_of_the_rate_per_second": {"r²SCAN": 3.5, "HSE06": 4.2, "DD-PBE0": 4.3, "HISS": 4.6, "HSE06, relaxed": 4.2}, "range_in_decades": 1.1, "H's_rate_over_D's": 1.5}, "400 °C": {"prefactor_THz": 1.2, "log10_of_the_rate_per_second": {"r²SCAN": 5.4, "HSE06": 6.0, "DD-PBE0": 6.0, "HISS": 6.3, "HSE06, relaxed": 5.9}, "range_in_decades": 0.8, "H's_rate_over_D's": 1.4}}}, {"hop": "H moves among the metals", "saddles_on_the_way": 1, "H_moves_Å": [3.69], "film's_change": {"furthest_move": "In by 0.63 Å", "move_over_0.5_Å": "1 In and 1 O"}, "saddle": {"its_unstable_mode_moves_most": "H", "hydrogen": [{"nearest_O_Å": 2.082, "its_metals": "In at 1.72 Å (4 O), Ga at 2.01 Å (5 O)", "Bader_charge_e": -0.35}], "atoms_within_3.5_Å_of_the_moving_H_xyz": "H 0.00 0.00 0.00; In 0.38 -1.23 1.14; Ga -1.64 1.03 -0.54; O 0.35 1.83 -0.94; O -2.13 -0.09 0.95; O 2.31 -0.43 0.57; O -1.39 0.15 -2.28; O -0.92 -2.51 -0.03; Zn 2.25 1.32 -0.59; Zn -0.70 -1.77 -2.00; Ga -2.56 -1.83 0.48; O -1.63 2.79 0.55; O 1.18 -2.18 -2.25; Ga 0.08 3.36 0.18; In 0.26 1.44 -3.06; In 2.79 -1.96 -0.78", "imaginary_wavenumber_cm⁻¹": 215}, "end": {"hydrogen_is": "H on metal", "hydrogen": [{"nearest_O_Å": 2.404, "its_metals": "Zn at 1.77 Å (4 O), In at 1.87 Å (5 O)", "Bader_charge_e": -0.43}]}, "end_over_the_start_eV": {"r²SCAN": 1.09, "HSE06": 1.02, "DD-PBE0": 1.01, "HISS": 0.98, "HSE06, relaxed": 1.02}, "barrier_eV": {"r²SCAN": 1.34, "HSE06": 1.22, "DD-PBE0": 1.2, "HISS": 1.12, "HSE06, relaxed": 1.22}, "barrier's_range_across_methods": {"eV": 0.22, "percent_of_their_mean": 18}, "zero-point_change_eV": 0.08, "rates": {"100 °C": {"prefactor_THz": 0.13, "log10_of_the_rate_per_second": {"r²SCAN": -6.9, "HSE06": -5.4, "DD-PBE0": -5.1, "HISS": -3.9, "HSE06, relaxed": -5.3}, "range_in_decades": 3.0, "H's_rate_over_D's": 1.1}, "250 °C": {"prefactor_THz": 0.21, "log10_of_the_rate_per_second": {"r²SCAN": -1.6, "HSE06": -0.5, "DD-PBE0": -0.3, "HISS": 0.6, "HSE06, relaxed": -0.4}, "range_in_decades": 2.1, "H's_rate_over_D's": 1.1}, "400 °C": {"prefactor_THz": 0.26, "log10_of_the_rate_per_second": {"r²SCAN": 1.4, "HSE06": 2.3, "DD-PBE0": 2.4, "HISS": 3.1, "HSE06, relaxed": 2.3}, "range_in_decades": 1.7, "H's_rate_over_D's": 1.2}}}]}], "note_on_the_runs": "A run of rough relaxations has up to four, with the time of all and the steps of the longest.", "run_times": ["rough r²SCAN relaxations of a search, in our DFT code, 18 runs (174 atoms): 263 to 1,187 s each on 8 vCPUs (AMD EPYC, Intel Xeon).", "rough r²SCAN bands, with their saddles and descents, in our DFT code, 39 runs (174 atoms): 100 to 2,540 s each on 8 vCPUs (AMD EPYC, Intel Xeon).", "r²SCAN saddle search and single point, in our DFT code, 3 runs (174 atoms): 245 to 351 s each on 8 vCPUs (AMD EPYC, Intel Xeon).", "single points in HSE06, DD-PBE0, HISS, with the search for lower states, in our DFT code, 6 runs (174 atoms): 41 to 54 s each on one H100.", "HSE06 saddle search and single point, in our DFT code, 3 runs (174 atoms): 36 to 51 s each on one H100.", "r²SCAN relaxation and single point, in our DFT code, 3 runs (174 atoms): 265 to 339 s each on 8 vCPUs (AMD EPYC, Intel Xeon).", "HSE06 relaxation and single point, in our DFT code, 3 runs (174 atoms): 25 to 29 s each on one H100.", "the whole cell's rough r²SCAN force constants, by finite differences, in our DFT code (174 atoms): 21,066 s on 4 vCPUs (Intel Xeon).", "the whole cell's rough r²SCAN force constants, by finite differences, in our DFT code, 2 runs (174 atoms): 215 to 261 s each on one H100.", "the whole cell's rough r²SCAN force constants, by finite differences, in our DFT code, 2 runs (174 atoms): 3,286 to 3,592 s each on 16 vCPUs (AMD EPYC 9R45).", "single points in r²SCAN, HSE06, DD-PBE0, HISS, with the search for lower states, in our DFT code, 2 runs (174 atoms): 44 to 45 s each on one H100."]}